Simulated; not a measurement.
{"material": "Fm-3m ScAs(100) on I4₁/amd Mg₂NF(001)", "family": "metals on semiconductors and insulators", "design": {"substrate": "Mg2NF", "film": "ScAs", "fit": 1}, "method": "One abrupt interface between two stoichiometric slabs in vacuum, at 0 K, with the film strained to the substrate. Indices are on the axes of each space group's standard setting. Each crystal was relaxed beforehand in r²SCAN+rVV10 in VASP. The learned potential PET-MAD ranked its faces and endings, and with D3 chose the arrangement, and but for magnetic metals and some other magnets set the film's thinning and inner displacements and each slab's far face, which DFT holds as they are. r²SCAN+rVV10 in our DFT code (PAW, 480 eV, dipole correction) relaxed up to 6 Å on each side of the interface, and the same atoms of each slab alone, for up to three pairs of endings. The values are those of the pair with the highest work of separation less the cost of its two cuts, which is the potential's less what the bare slabs gain in DFT. Band edges are those of the unstrained bulk crystals in HSE06, plus any spin–orbit shift from r²SCAN in VASP, lined up by the atoms' potentials in each slab's middle, and followed to the interface along any field there.", "check_against_measurements": {"summary": "The barriers were compared with published measurements on 249 pairs, whatever face was measured and with a pair's two barriers related by its measured gap, and were 0.45 eV off for electrons and 0.53 for holes (root mean square), with the largest misses on wide gaps. Their differences between two substrates under one metal beat predicting none, though for electrons only narrowly without the gaps of over 5 eV, but those between two metals on one substrate didn't: they were 0.44 eV off against 0.38, though 70% of those measured at 0.2 eV or more had the right sign. The works were compared with those of 62 pairs, mostly from liquid drops on ceramics or glass and then raised by 28% (the median by which the solid metals' calculated surface energies exceed their liquids' measured surface tensions), and were 0.76 J/m² too high on average, most of all on nitrides, SiC and diamond, and their differences were worse than predicting none (1.04 against 0.54 J/m²). The dipole is unchecked. Where two metals' barriers were calculated to differ by 0.65 eV or more, the measured difference was typically a third of that, so a ranking of metals is the calculation's, and may not hold in real contacts. The 25 electron barriers that were calculated at 0.6 eV or less, with 1.5 eV or more for holes, were 0.5 eV too low on average. About a fifth of the library was added after this comparison: most of its magnets, ordered alloys and semimetals, every crystal of over 24 atoms, and those with Pr, Nd or a noble gas. Eleven electron barriers with those metals, seven of them Cr's, were then 0.77 eV off, or 0.43 without Cr on BN, which was 2.2 eV too low. Three more were stopped unfinished.", "properties": {"electron barrier": {"bar": "missed, with an error in a change of substrate of 0.63 eV, against a bar of 0.40 and 1.31 for predicting no change", "least_change_taken_as_resolved": "0.65 eV"}, "hole barrier": {"bar": "missed, with an error in a change of substrate of 0.80 eV, against a bar of 0.40 and 1.71 for predicting no change", "least_change_taken_as_resolved": "0.8 eV"}}, "failed": {"a barrier's change between two metals on one substrate": "an error of 0.44 eV, against a bar of 0.40 and 0.38 for predicting no change", "work of separation": "an error in a change of 1.04 J/m², against a bar of 0.45 and 0.54 for predicting no change"}}, "known_limit": "Against measurements of liquid metals on crystals with a gap, this method's works of separation did worse than predicting no change. They are those of ideal, clean faces, and can be many times the measured ones, above all on diamond, SiC and nitrides. Our DFT code often warns that a k-mesh, which is shifted off Γ, lacks the crystal's symmetry. For 107 bulk crystals with that warning, the HSE06 gaps were within 0.1 eV of VASP's. Its effect on the slabs is untested.", "warnings": ["Nothing tests how far the two crystals would react in time, or whether this interface could be grown. Other faces, endings or oxygen contents can give very different values."], "caution": "Some of these results are doubtful; see the notes after them.", "substrate": {"formula": "Mg2NF", "space_group": "I4_1/amd", "lattice_lengths_A": [4.156, 4.156, 9.986], "face": "(001)", "cells_in_the_ending": 1, "outer_planes_before_relaxing": "Mg, NF at 0.4 Å, Mg at 0.7 Å, Mg at 2.5 Å", "on_the_relaxed_bare_face": "each element's outermost atom lies at a depth of 0.0 Å for Mg, 0.1 Å for F and 0.3 Å for N", "hse06_gap_eV": 3.67, "r2scan_rvv10_gap_without_spin_orbit_coupling_eV": 2.93, "spin_orbit_coupling_included": false, "bare_ionisation_energy_eV": 4.92, "bare_electron_affinity_eV": 1.25}, "film": {"formula": "ScAs", "space_group": "Fm-3m", "lattice_lengths_A": [5.47, 5.47, 5.47], "face": "(100)", "cells_in_the_ending": 1, "outer_planes_before_relaxing": "ScAs, ScAs at 2.7 Å", "on_the_relaxed_bare_face": "each element's outermost atom lies at a depth of 0.0 Å for As and 0.2 Å for Sc", "note": "The lattice lengths are the unstrained crystal's, and the bare levels the strained film's.", "bare_work_function_eV": 4.36}, "fit": "5 cells of ScAs(100) on 4 of Mg₂NF(001), with [031] along [100], in 69.1 Å² and 178 atoms; the film is strained by −3.9% and −3.9% in the plane and +1.7% along its normal", "values": {"electron_barrier_eV": 2.08, "hole_barrier_eV": 1.59, "work_of_separation_J_per_m2": 0.64, "shortest_distance_across_A": 2.15, "interface_dipole_eV": 1.03}, "standard_errors": {}, "definitions": {"electron_barrier_eV": "The substrate's conduction edge less the Fermi level.", "hole_barrier_eV": "The Fermi level less the substrate's valence edge.", "work_of_separation_J_per_m2": "The energy to part the interface into two relaxed slabs, with the film still strained.", "shortest_distance_across_A": "The shortest distance between an atom of the substrate and one of the film.", "interface_dipole_eV": "How far joining raises the film's levels against the substrate's, from where a common vacuum level puts them."}, "search": ["the learned potential PET-MAD, with D3's dispersion, relaxed 32 placings, and has a work of separation of 0.84 J/m² for this one", "Mg₂NF ends, before relaxing and in one cell of its face, in Mg, NF at 0.4 Å, Mg at 0.7 Å, Mg at 2.5 Å", "ScAs ends, before relaxing and in one cell of its face, in ScAs, ScAs at 2.7 Å"], "other_endings": [], "bonding": "shortest distance across 2.15 Å (Sc–N, the film's atom first); contacts within 1.17 times their covalent radii and 0.7 Å of both atoms' shortest: Sc–N 1.4 per nm² at 2.15 Å, As–Mg 4.3 per nm² at 2.72–2.99 Å, Sc–Mg 4.3 per nm² at 3.35–3.37 Å", "structure": {"cell_A": [[8.312, 0.0, 0.0], [0.0, 8.312, 0.0], [0.0, 0.0, 46.08]], "symbols": "Mg N F Mg Mg N F Mg Mg N F Mg Mg N F Mg Mg N F Mg Mg N F Mg Mg N F Mg Mg N F Mg Mg N F Mg Mg N F Mg Mg N F Mg Mg N F Mg Mg N F Mg Mg N F Mg Mg N F Mg Mg N F Mg Mg N F Mg Mg N F Mg Mg N F Mg Mg N F Mg Mg N F Mg Mg N F Mg Mg N F Mg Mg N F Mg Mg N F Mg Mg N F Mg Mg N F Mg Mg N F Mg Mg N F Mg Mg N F Mg Mg N F Mg Mg N F Mg Sc As Sc As Sc As Sc As Sc As Sc As Sc As Sc As Sc As Sc As Sc As Sc As Sc As Sc As Sc As Sc As Sc As Sc As Sc As Sc As Sc As Sc As Sc As Sc As Sc As", "substrate_atoms": 128, "positions_from_the_learned_potential_A": [[2.07, 2.08, 7.02], [2.07, 4.16, 7.35], [4.15, 2.08, 7.08], [8.31, 8.31, 7.6], [2.08, 4.16, 9.44], [4.15, 4.16, 9.82], [2.08, 2.08, 9.88], [8.31, 2.08, 10.21], [4.16, 4.16, 11.95], [4.16, 2.08, 12.32], [2.08, 4.16, 12.32], [2.08, 2.08, 12.69], [4.16, 2.08, 14.45], [2.08, 2.08, 14.82], [4.16, 4.16, 14.82], [2.08, 0.0, 15.19], [2.08, 2.08, 16.94], [2.08, 4.16, 17.31], [4.16, 2.08, 17.31], [0.0, 0.0, 17.68], [2.08, 4.16, 19.44], [4.16, 4.16, 19.81], [2.08, 2.08, 19.81], [0.0, 2.08, 20.18], [4.17, 4.15, 21.97], [4.2, 2.06, 22.36], [2.09, 4.15, 22.31], [2.11, 2.06, 22.65], [4.15, 2.09, 24.64], [2.08, 2.14, 24.73], [8.28, 8.3, 24.63], [2.0, 0.02, 25.19], [2.07, 6.23, 7.02], [2.07, 0.0, 7.35], [4.15, 6.23, 7.08], [8.31, 4.15, 7.6], [2.08, 8.31, 9.44], [4.15, 8.31, 9.82], [2.08, 6.23, 9.88], [8.31, 6.23, 10.21], [4.16, 8.31, 11.95], [4.16, 6.23, 12.32], [2.08, 8.31, 12.32], [2.08, 6.23, 12.69], [4.16, 6.23, 14.45], [2.08, 6.23, 14.82], [4.16, 8.31, 14.82], [2.08, 4.16, 15.19], [2.08, 6.23, 16.94], [2.08, 8.31, 17.31], [4.16, 6.23, 17.31], [0.0, 4.16, 17.68], [2.08, 8.31, 19.44], [4.16, 8.31, 19.81], [2.08, 6.23, 19.81], [0.0, 6.23, 20.18], [4.17, 0.0, 21.92], [4.15, 6.25, 22.27], [2.08, 0.03, 22.16], [2.07, 6.3, 22.57], [4.12, 6.26, 24.44], [2.03, 6.29, 24.64], [8.29, 4.16, 24.36], [2.06, 4.23, 24.85], [6.23, 2.08, 7.02], [6.23, 4.16, 7.35], [8.31, 2.08, 7.08], [4.15, 8.31, 7.6], [6.23, 4.16, 9.44], [8.31, 4.16, 9.82], [6.23, 2.08, 9.88], [4.15, 2.08, 10.21], [8.31, 4.16, 11.95], [8.31, 2.08, 12.32], [6.23, 4.16, 12.32], [6.23, 2.08, 12.69], [8.31, 2.08, 14.45], [6.23, 2.08, 14.82], [8.31, 4.16, 14.82], [6.23, 0.0, 15.19], [6.23, 2.08, 16.94], [6.23, 4.16, 17.31], [8.31, 2.08, 17.31], [4.16, 0.0, 17.68], [6.23, 4.16, 19.44], [8.31, 4.16, 19.81], [6.23, 2.08, 19.81], [4.16, 2.08, 20.18], [8.3, 4.16, 21.97], [8.29, 2.06, 22.3], [6.23, 4.13, 22.35], [6.24, 2.05, 22.65], [0.06, 2.06, 24.42], [6.37, 2.04, 25.13], [4.13, 0.04, 25.1], [6.23, 8.16, 25.22], [6.23, 6.23, 7.02], [6.23, 0.0, 7.35], [8.31, 6.23, 7.08], [4.15, 4.15, 7.6], [6.23, 8.31, 9.44], [8.31, 8.31, 9.82], [6.23, 6.23, 9.88], [4.15, 6.23, 10.21], [8.31, 8.31, 11.95], [8.31, 6.23, 12.32], [6.23, 8.31, 12.32], [6.23, 6.23, 12.69], [8.31, 6.23, 14.45], [6.23, 6.23, 14.82], [8.31, 8.31, 14.82], [6.23, 4.16, 15.19], [6.23, 6.23, 16.94], [6.23, 8.31, 17.31], [8.31, 6.23, 17.31], [4.16, 4.16, 17.68], [6.23, 8.31, 19.44], [8.31, 8.31, 19.81], [6.23, 6.23, 19.81], [4.16, 6.23, 20.18], [8.3, 0.0, 21.92], [8.29, 6.25, 22.24], [6.23, 0.02, 22.32], [6.21, 6.24, 22.62], [8.3, 6.25, 24.34], [6.21, 6.2, 24.7], [4.21, 4.15, 24.62], [6.32, 4.21, 25.1], [3.61, 0.22, 38.85], [2.78, 6.03, 39.06], [2.78, 6.03, 36.2], [3.61, 0.21, 36.17], [3.61, 0.21, 33.42], [2.78, 6.03, 33.42], [2.78, 6.02, 30.65], [3.6, 0.22, 30.7], [3.61, 0.22, 28.08], [2.81, 6.01, 27.79], [5.27, 5.2, 38.85], [4.44, 2.71, 39.06], [4.44, 2.71, 36.2], [5.27, 5.2, 36.17], [5.27, 5.2, 33.42], [4.44, 2.71, 33.42], [4.47, 2.71, 30.63], [5.29, 5.22, 30.68], [5.28, 5.27, 28.03], [4.38, 2.76, 27.82], [0.29, 6.87, 38.85], [7.77, 4.37, 39.06], [7.77, 4.37, 36.2], [0.28, 6.86, 36.17], [0.28, 6.86, 33.42], [7.77, 4.37, 33.42], [7.75, 4.33, 30.62], [0.28, 6.84, 30.67], [0.32, 6.85, 28.03], [7.76, 4.4, 27.64], [1.95, 3.54, 38.85], [1.12, 1.05, 39.06], [1.12, 1.04, 36.2], [1.95, 3.54, 36.17], [1.95, 3.54, 33.42], [1.12, 1.04, 33.42], [1.08, 1.04, 30.63], [1.94, 3.52, 30.67], [1.91, 3.48, 28.03], [1.08, 1.0, 27.75], [6.94, 1.88, 38.85], [6.11, 7.7, 39.06], [6.1, 7.69, 36.2], [6.93, 1.88, 36.17], [6.93, 1.87, 33.42], [6.1, 7.69, 33.42], [6.12, 7.74, 30.66], [6.94, 1.89, 30.6], [6.79, 1.98, 27.25], [6.13, 7.77, 27.88]], "relaxed_positions_A": [[2.07, 2.08, 7.02], [2.07, 4.16, 7.35], [4.15, 2.08, 7.08], [8.31, 8.31, 7.6], [2.08, 4.16, 9.44], [4.15, 4.16, 9.82], [2.08, 2.08, 9.88], [8.31, 2.08, 10.21], [4.16, 4.16, 11.95], [4.16, 2.08, 12.32], [2.08, 4.16, 12.32], [2.08, 2.08, 12.69], [4.16, 2.08, 14.45], [2.08, 2.08, 14.82], [4.16, 4.16, 14.82], [2.08, 0.0, 15.19], [2.08, 2.08, 16.94], [2.08, 4.16, 17.31], [4.16, 2.08, 17.31], [0.0, 0.0, 17.68], [2.08, 4.16, 19.44], [4.16, 4.16, 19.81], [2.08, 2.08, 19.81], [0.0, 2.08, 20.18], [4.17, 4.15, 21.99], [4.2, 2.06, 22.36], [2.1, 4.15, 22.43], [2.11, 2.04, 22.66], [4.15, 2.08, 24.64], [2.09, 2.11, 24.75], [8.27, 8.3, 24.69], [2.0, 0.01, 25.22], [2.07, 6.23, 7.02], [2.07, 0.0, 7.35], [4.15, 6.23, 7.08], [8.31, 4.15, 7.6], [2.08, 8.31, 9.44], [4.15, 8.31, 9.82], [2.08, 6.23, 9.88], [8.31, 6.23, 10.21], [4.16, 8.31, 11.95], [4.16, 6.23, 12.32], [2.08, 8.31, 12.32], [2.08, 6.23, 12.69], [4.16, 6.23, 14.45], [2.08, 6.23, 14.82], [4.16, 8.31, 14.82], [2.08, 4.16, 15.19], [2.08, 6.23, 16.94], [2.08, 8.31, 17.31], [4.16, 6.23, 17.31], [0.0, 4.16, 17.68], [2.08, 8.31, 19.44], [4.16, 8.31, 19.81], [2.08, 6.23, 19.81], [0.0, 6.23, 20.18], [4.17, 0.0, 21.92], [4.16, 6.25, 22.28], [2.08, 0.03, 22.16], [2.07, 6.3, 22.59], [4.13, 6.26, 24.46], [2.05, 6.29, 24.67], [8.3, 4.15, 24.41], [2.08, 4.21, 24.8], [6.23, 2.08, 7.02], [6.23, 4.16, 7.35], [8.31, 2.08, 7.08], [4.15, 8.31, 7.6], [6.23, 4.16, 9.44], [8.31, 4.16, 9.82], [6.23, 2.08, 9.88], [4.15, 2.08, 10.21], [8.31, 4.16, 11.95], [8.31, 2.08, 12.32], [6.23, 4.16, 12.32], [6.23, 2.08, 12.69], [8.31, 2.08, 14.45], [6.23, 2.08, 14.82], [8.31, 4.16, 14.82], [6.23, 0.0, 15.19], [6.23, 2.08, 16.94], [6.23, 4.16, 17.31], [8.31, 2.08, 17.31], [4.16, 0.0, 17.68], [6.23, 4.16, 19.44], [8.31, 4.16, 19.81], [6.23, 2.08, 19.81], [4.16, 2.08, 20.18], [8.3, 4.15, 21.99], [8.3, 2.06, 22.31], [6.23, 4.12, 22.44], [6.24, 2.05, 22.67], [0.06, 2.05, 24.45], [6.36, 2.04, 25.17], [4.14, 0.04, 25.1], [6.23, 8.16, 25.27], [6.23, 6.23, 7.02], [6.23, 0.0, 7.35], [8.31, 6.23, 7.08], [4.15, 4.15, 7.6], [6.23, 8.31, 9.44], [8.31, 8.31, 9.82], [6.23, 6.23, 9.88], [4.15, 6.23, 10.21], [8.31, 8.31, 11.95], [8.31, 6.23, 12.32], [6.23, 8.31, 12.32], [6.23, 6.23, 12.69], [8.31, 6.23, 14.45], [6.23, 6.23, 14.82], [8.31, 8.31, 14.82], [6.23, 4.16, 15.19], [6.23, 6.23, 16.94], [6.23, 8.31, 17.31], [8.31, 6.23, 17.31], [4.16, 4.16, 17.68], [6.23, 8.31, 19.44], [8.31, 8.31, 19.81], [6.23, 6.23, 19.81], [4.16, 6.23, 20.18], [8.3, -0.0, 21.93], [8.29, 6.25, 22.25], [6.23, 0.01, 22.37], [6.22, 6.24, 22.64], [8.31, 6.25, 24.37], [6.22, 6.21, 24.73], [4.21, 4.14, 24.62], [6.32, 4.21, 25.1], [3.58, 0.25, 38.94], [2.75, 6.07, 39.16], [2.75, 6.07, 36.29], [3.58, 0.25, 36.27], [3.58, 0.25, 33.52], [2.75, 6.06, 33.52], [2.75, 6.06, 30.75], [3.57, 0.26, 30.79], [3.57, 0.26, 28.16], [2.76, 6.05, 27.93], [5.24, 5.24, 38.94], [4.41, 2.74, 39.16], [4.41, 2.74, 36.29], [5.24, 5.23, 36.27], [5.24, 5.23, 33.52], [4.41, 2.74, 33.52], [4.43, 2.75, 30.72], [5.25, 5.25, 30.76], [5.24, 5.3, 28.1], [4.35, 2.79, 27.89], [0.25, 6.9, 38.94], [7.74, 4.41, 39.16], [7.73, 4.4, 36.29], [0.25, 6.9, 36.27], [0.25, 6.9, 33.52], [7.73, 4.4, 33.52], [7.72, 4.37, 30.72], [0.25, 6.88, 30.77], [0.27, 6.89, 28.11], [7.73, 4.43, 27.73], [1.92, 3.58, 38.94], [1.09, 1.08, 39.16], [1.08, 1.08, 36.29], [1.91, 3.57, 36.27], [1.91, 3.57, 33.52], [1.08, 1.08, 33.52], [1.05, 1.07, 30.73], [1.91, 3.56, 30.76], [1.88, 3.53, 28.1], [1.06, 1.04, 27.81], [6.9, 1.91, 38.94], [6.07, 7.73, 39.16], [6.07, 7.73, 36.29], [6.9, 1.91, 36.27], [6.9, 1.91, 33.52], [6.07, 7.73, 33.52], [6.08, 7.76, 30.75], [6.9, 1.92, 30.72], [6.77, 1.99, 27.28], [6.08, 7.8, 27.96]], "largest_force_eV_per_A": 0.056}, "notes_on_the_results": {"warnings": ["ScAs has few states at its Fermi level, which its faces, strain or doping can therefore move, and it's calculated without spin–orbit coupling."]}, "run_times": ["structure search with the learned potential PET-MAD and D3 (178 atoms): 186 s on 16 vCPUs (Intel Xeon).", "r²SCAN+rVV10 potentials and edges of a bulk crystal in our DFT code (8 atoms): 4 s on 16 vCPUs (AMD EPYC).", "HSE06 band edges of a bulk crystal in our DFT code (8 atoms): 4 s on 16 vCPUs (AMD EPYC).", "r²SCAN+rVV10 relaxation of a slab in our DFT code, 3 runs (50 to 178 atoms): 63 to 413 s each on 16 vCPUs (Intel Xeon).", "r²SCAN+rVV10 single point of a slab in our DFT code (178 atoms): 800 s on 60 vCPUs (Intel Xeon).", "r²SCAN+rVV10 single point of a slab in our DFT code, 2 runs (50 to 128 atoms): 234 to 354 s each on 16 vCPUs (Intel Xeon)."]}